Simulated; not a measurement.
{"film": "amorphous In–Ga–Zn oxide (In:Ga:Zn = 2:1:2)", "defect": "one added F", "series": "Added F atoms in amorphous In–Ga–Zn oxide (In:Ga:Zn = 2:1:2), from site to site", "method": "Plane-wave PAW DFT in our DFT code, at the one k-point (¼, ¼, ¼) and at the film's own fixed lattice. r²SCAN found the structures, with the middle of a smooth cutoff at 330 eV in the searches and then at 540 eV. HSE06, DD-PBE0 and HISS are single points at those structures, at 510 eV. DD-PBE0 has 1/ε∞ = 0.265 of exact exchange, by the film's calculated ε∞, and HISS is a double range-separated hybrid. An even number of electrons was relaxed without spin, and then tested for a lower magnetic state in r²SCAN, but not in the hybrids. \"HSE06, relaxed\" is no single point, but has each structure converged again in HSE06. At each charge DFT relaxed starting structures about the site. Where a first round of those gave a form of the wanted sort, with an even number of electrons, a learned potential proposed more. The lowest form of that sort was taken, which needn't be the lowest in the cell. Where hops were searched, it then settled, step by step, into any lower minimum that it reaches with its charge kept, either over less than 0.2 eV or, if that minimum is no hop away, by a way no higher than its lowest hop. The film wasn't annealed about it. Only the ion F⁻ was searched, between the film's atoms or in the place of an O that it pushes out. The first starts lay within about 3.5 Å of the chosen O, and were followed wherever they relaxed to. A hop moves the defect by over 1.5 Å, or changes which anions are bonded to each other. It keeps its charge all the way, and in r²SCAN has a barrier back of at least 0.15 eV. Ways on which the charge leaves for a band weren't aimed at, and don't count. A move of under 2.5 Å counts only if the ion both loses a metal and gains one. Changing places with an O was hardly searched. A hop may only cross the void that it's in, and leaving that can take several times as much, so the lowest doesn't show how mobile it is. A hop's barrier is r²SCAN's highest saddle over the start, with no zero-point energy or correction for images. Where it has several, those within 0.1 eV of that one were tested too, and some lower ones, as where its prefactor is large. Its rate adds the waiting time over any of them that lengthens the wait by a quarter or more in some method. An untested one may still be the slowest. A rate is along that one way, and counts no time in any minimum but the start. A hop's end may fall further. A single hop may be undone, so these aren't the activation energies of diffusion. Climbing-image nudged elastic bands (NEBs) ran towards the likeliest neighbouring minima. A saddle was sought at each hump, and any that converged was relaxed down both sides, until saddles, or NEBs with no hump, joined the two ends, or a few rounds had run. The lowest hops found are given, with each sort of end in turn. Rates are from harmonic transition-state theory with quantum modes and no thermal expansion, times Skodje and Truhlar's tunnelling factor for a parabolic barrier. A prefactor is one saddle's rate divided by exp(−barrier/kT), so it includes the zero-point energy, which the barrier leaves out. Every method's rate has r²SCAN's prefactor, in which any other mode within 15 cm⁻¹ of zero counts as 15. The modes are the whole cell's, at the lower cutoff. Structures and charges are r²SCAN's. A way that was still unjoined after a few rounds of NEBs was dropped, unless those put it under every joined hop, in which case more were run. In, Ga and Zn count as bonded to O, F or N within 2.65, 2.35 and 2.5 Å, and to Cl within 0.35 more. Two anions are bonded within 2.1 Å, or 2.3 with Cl. A metal's count of O leaves out an added O₂. Its bond to O is broken or made if it passes that length by 0.15 Å on both sides.", "film's_making": "The film is modelled by 7 cubic, periodic and stoichiometric cells of 161 atoms, with no surface and no hydrogen of their own. A learned potential cooled each from a melt, at 10 K/ps from 1,900 to 700 K, at no pressure. 1 more of this film's cells was dropped for beginning to crystallise. r²SCAN relaxed the cells to zero pressure, though a cube keeps a shear stress of about 1 GPa, and aged them: it put a vacancy (neutral, and +2) or a proton at each O, or a hydride beside each metal atom, relaxed, undid that and relaxed again, and kept any form that was over 0.04 eV lower with no O–O or metal–metal bond. A wider search can still find lower ones. A sputtered or ALD film isn't made so, and its structure may differ.", "known_errors": "At 14 sites of seven such defects in two compositions, r²SCAN's search was repeated with about twice the starts and paths. Two, of F and Cl in an O's place, found lower starts and hadn't ended. Of the others' 14 lowest barriers, eight stayed within 0.05 eV, and six fell, by 3 to 23%, so a lower hop is often missed. Converged again in cells four times as large, in r²SCAN at the lower cutoff, 13 barriers moved by 0.06 eV (root mean square; 4% of their mean), and one of them by about 20%. Another, which moves 26 atoms, didn't converge there. At the same structures, 94 r²SCAN barriers, none of them O₂'s, differed in VASP by 0.05 eV (root mean square; 4% of their mean), and the oxide ion's by 9%. Against the RPA at the same structures, 131 barriers of F, Cl, N₂ and the oxide ion differed by 8% in r²SCAN, 4% in HSE06, 5% in DD-PBE0 and 14% in HISS (root mean squares, over their mean of 1.3 eV). These defects' prefactors weren't tested, and nor was the harmonic approximation.", "lab_check": "We know of no measured barrier or rate that is surely this defect's, so these values are unchecked.", "cell": {"atoms": "In28 Ga14 Zn28 O91", "side_Å": 12.71, "film's_density_g/cm³": 6.03}, "site": "cell 2, site 93, an O that was chosen at random, apart from its cell's others", "charges": [{"charge": "−1", "start": {"it_is": "a fluoride ion", "its_anions": [{"atom": "F", "its_metals_(and_how_many_O_each_has)": "Zn at 2.07 Å (4 O), In at 2.12 Å (5 O), In at 2.48 Å (5 O)", "Bader_charge_e": -0.8}]}, "search": "21 relaxations at neighbouring places, 21 NEBs and 21 saddles, some of which may be the same", "hops": [{"hop": "F moves to another place", "its_move_Å": 2.77, "its_metals": {"kept": "none", "lost": "In2Zn", "gained": "InZn"}, "saddles_on_the_way": 1, "film's_change": {"furthest_move": "F by 2.77 Å", "move_over_0.5_Å": "1 F", "bonds_broken": "1 Zn–O"}, "saddle": {"its_unstable_mode_moves_most": "F", "its_anions": [{"atom": "F", "its_metals_(and_how_many_O_each_has)": "Zn at 2.06 Å (4 O), Zn at 2.39 Å (4 O)", "Bader_charge_e": -0.82}], "atoms_within_3.5_Å_of_the_moving_F_xyz": "F 0.00 0.00 0.00; Zn -1.31 -0.07 1.59; Zn -0.85 2.20 -0.43; O -2.35 -1.12 0.09; In -1.24 -2.07 -1.35; O 0.27 -1.19 -2.50; O 0.07 0.38 2.81; O -1.89 1.31 -1.82; O 0.65 2.83 0.51; O -2.27 1.60 1.00; O 2.61 -1.68 0.00; Zn -3.07 0.61 -0.47; Zn 0.98 2.01 2.33; In 2.36 -1.16 -1.99; In 2.52 2.15 -0.29; In 1.33 -2.83 1.14; O 2.74 1.19 1.48", "imaginary_wavenumber_cm⁻¹": 100}, "end": {"it_is": "a fluoride ion", "its_anions": [{"atom": "F", "its_metals_(and_how_many_O_each_has)": "Zn at 2.08 Å (4 O), In at 2.15 Å (4 O)", "Bader_charge_e": -0.8}]}, "end_over_the_start_eV": {"r²SCAN": 0.41, "HSE06": 0.38, "DD-PBE0": 0.39, "HISS": 0.41, "HSE06, relaxed": 0.38}, "barrier_eV": {"r²SCAN": 0.72, "HSE06": 0.73, "DD-PBE0": 0.74, "HISS": 0.82, "HSE06, relaxed": 0.73}, "barrier's_range_across_methods": {"eV": 0.09, "percent_of_their_mean": 12}, "zero-point_change_eV": -0.02, "rates": {"100 °C": {"prefactor_THz": 21.0, "log10_of_the_rate_per_second": {"r²SCAN": 3.5, "HSE06": 3.5, "DD-PBE0": 3.3, "HISS": 2.3, "HSE06, relaxed": 3.5}, "range_in_decades": 1.2}, "250 °C": {"prefactor_THz": 20.0, "log10_of_the_rate_per_second": {"r²SCAN": 6.3, "HSE06": 6.3, "DD-PBE0": 6.2, "HISS": 5.4, "HSE06, relaxed": 6.3}, "range_in_decades": 0.9}, "400 °C": {"prefactor_THz": 20.0, "log10_of_the_rate_per_second": {"r²SCAN": 7.9, "HSE06": 7.9, "DD-PBE0": 7.8, "HISS": 7.2, "HSE06, relaxed": 7.9}, "range_in_decades": 0.7}}}, {"hop": "F moves to another place", "its_move_Å": 3.14, "its_metals": {"kept": "none", "lost": "In2Zn", "gained": "In2GaZn"}, "saddles_on_the_way": 3, "film's_change": {"furthest_move": "F by 3.14 Å", "move_over_0.5_Å": "1 F, 7 O and 3 In", "bonds_broken": "3 In–O and 1 Zn–O", "bonds_made": "5 In–O, 1 Ga–O and 1 Zn–O"}, "saddle": {"its_unstable_mode_moves_most": "F", "its_anions": [{"atom": "F", "its_metals_(and_how_many_O_each_has)": "Zn at 2.05 Å (4 O), In at 2.33 Å (5 O), In at 2.44 Å (5 O)", "Bader_charge_e": -0.82}], "atoms_within_3.5_Å_of_the_moving_F_xyz": "F 0.00 0.00 0.00; Zn -0.29 -0.49 1.97; In -0.18 0.58 -2.25; O -1.19 1.87 -0.89; O 1.16 -1.85 0.98; O 1.46 -0.91 -1.73; In 2.42 -0.30 0.07; O -1.51 1.13 1.67; Ga -2.51 0.84 0.03; In 0.31 -2.51 -0.90; Zn -0.52 2.72 0.81; O -1.09 -1.43 -2.38; O 1.26 2.84 1.40; O -3.27 -0.90 0.65", "imaginary_wavenumber_cm⁻¹": 178}, "end": {"it_is": "a fluoride ion", "its_anions": [{"atom": "F", "its_metals_(and_how_many_O_each_has)": "Ga at 2.07 Å (5 O), In at 2.15 Å (5 O), Zn at 2.31 Å (4 O), In at 2.61 Å (5 O)", "Bader_charge_e": -0.81}]}, "end_over_the_start_eV": {"r²SCAN": 0.16, "HSE06": 0.42, "DD-PBE0": 0.44, "HISS": 0.75, "HSE06, relaxed": 0.39}, "barrier_eV": {"r²SCAN": 1.28, "HSE06": 1.61, "DD-PBE0": 1.65, "HISS": 2.04, "HSE06, relaxed": 1.61}, "barrier's_range_across_methods": {"eV": 0.76, "percent_of_their_mean": 46}, "zero-point_change_eV": -0.08, "rates": {"100 °C": {"prefactor_THz": 3.9, "log10_of_the_rate_per_second": {"r²SCAN": -4.7, "HSE06": -9.2, "DD-PBE0": -9.6, "HISS": -14.9, "HSE06, relaxed": -9.2}, "range_in_decades": 10.2}, "250 °C": {"prefactor_THz": 2.5, "log10_of_the_rate_per_second": {"r²SCAN": 0.0, "HSE06": -3.1, "DD-PBE0": -3.5, "HISS": -7.2, "HSE06, relaxed": -3.1}, "range_in_decades": 7.3}, "400 °C": {"prefactor_THz": 2.1, "log10_of_the_rate_per_second": {"r²SCAN": 2.7, "HSE06": 0.2, "DD-PBE0": 0.0, "HISS": -2.9, "HSE06, relaxed": 0.2}, "range_in_decades": 5.7}}}], "barriers_of_the_other_hops_that_were_found,_in_r²SCAN_at_the_lower_cutoff_eV": [1.48, 2.0]}], "note_on_the_runs": "A run of rough relaxations has up to four, with the time of all and the steps of the longest.", "run_times": ["rough r²SCAN relaxations of a search, in our DFT code, 6 runs (162 atoms): 378 to 1,870 s each on 4 vCPUs (AMD EPYC, Intel Xeon).", "rough r²SCAN bands, with their saddles and descents, in our DFT code, 21 runs (162 atoms): 247 to 3,322 s each on 4 vCPUs (AMD EPYC, AMD EPYC 9755, Intel Xeon).", "r²SCAN saddle search and single point, in our DFT code, 2 runs (162 atoms): 274 to 509 s each on 8 vCPUs (AMD EPYC 9755, Intel Xeon).", "single points in HSE06, DD-PBE0, HISS, with the search for lower states, in our DFT code, 4 runs (162 atoms): 38 to 57 s each on one H100.", "HSE06 saddle search and single point, in our DFT code, 2 runs (162 atoms): 29 to 36 s each on one H100.", "r²SCAN relaxation and single point, in our DFT code, 2 runs (162 atoms): 192 to 424 s each on 8 vCPUs (AMD EPYC, Intel Xeon).", "HSE06 relaxation and single point, in our DFT code, 2 runs (162 atoms): 22 to 23 s each on one H100.", "the whole cell's rough r²SCAN force constants, by finite differences, in our DFT code, 3 runs (162 atoms): 183 to 196 s each on one H100."]}